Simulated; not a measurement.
{"material": "Fd-3m La₂Zr₂O₇(110) on Pna2₁ CdP₂(100)", "family": "junctions of semiconductors and insulators", "design": {"substrate": "CdP2", "film": "La2Zr2O7", "fit": 1}, "method": "One abrupt interface between two stoichiometric slabs in vacuum, at 0 K, with the film strained to the substrate. Indices are on the axes of each space group's standard setting. Each crystal was relaxed beforehand in r²SCAN+rVV10 in VASP. The learned potential PET-MAD ranked its faces and endings, and with D3 chose the arrangement, and but for magnetic metals and some other magnets set the film's thinning and inner displacements and each slab's far face, which DFT holds as they are. r²SCAN+rVV10 in our DFT code (PAW, 480 eV, dipole correction) relaxed up to 6 Å on each side of the interface, and the same atoms of each slab alone, for up to three pairs of endings. The values are those of the pair with the highest work of separation less the cost of its two cuts, which is the potential's less what the bare slabs gain in DFT. Band edges are those of the unstrained bulk crystals in HSE06, plus any spin–orbit shift from r²SCAN in VASP, lined up by the atoms' potentials in each slab's middle, and followed to the interface along any field there.", "check_against_measurements": {"summary": "The valence offsets were compared with published measurements on 103 pairs, whatever face was measured, and the conduction offsets on 40, many of them derived from measured gaps. They were 0.91 and 0.93 eV off (root mean square). Half of the valence offsets were within 0.38 eV, but 19 missed by over 1 eV, and the worst by 3.9 eV. Sorted afterwards, those with a face that is said to be made neutral by a partly filled plane, or with a warning of a field, did no better than predicting no change, and those with a gap of over 6 eV were about 1.2 eV off. The work and the dipole are unchecked. About a fifth of the library was added after this comparison: most of its magnets, ordered alloys and semimetals, every crystal of over 24 atoms, and those with Pr, Nd or a noble gas.", "properties": {"valence offset": {"bar": "missed, with a mean error in a change of 0.92 eV, against a bar of 0.35 and 1.76 for predicting no change", "least_change_taken_as_resolved": "0.95 eV"}, "conduction offset": {"bar": "missed, with a mean error in a change of 0.70 eV, against a bar of 0.35 and 1.42 for predicting no change", "least_change_taken_as_resolved": "0.95 eV"}}}, "known_limit": "Our DFT code often warns that a k-mesh, which is shifted off Γ, lacks the crystal's symmetry. For 107 bulk crystals with that warning, the HSE06 gaps were within 0.1 eV of VASP's. Its effect on the slabs is untested.", "warnings": ["Nothing tests how far the two crystals would react in time, or whether this interface could be grown. Other faces, endings or oxygen contents can give very different values."], "caution": "Some of these results are doubtful; see the notes after them.", "substrate": {"formula": "CdP2", "space_group": "Pna2_1", "lattice_lengths_A": [9.919, 5.402, 5.17], "face": "(100)", "cells_in_the_ending": 1, "outer_planes_before_relaxing": "Cd, P at 0.3 Å, P₂ at 1.5 Å, P at 2.7 Å", "on_the_relaxed_bare_face": "each element's outermost atom lies at a depth of 0.0 Å for P and 0.3 Å for Cd", "hse06_gap_eV": 2.12, "r2scan_rvv10_gap_without_spin_orbit_coupling_eV": 1.6, "spin_orbit_coupling_included": true, "bare_ionisation_energy_eV": 5.06, "bare_electron_affinity_eV": 2.94}, "film": {"formula": "La2Zr2O7", "space_group": "Fd-3m", "lattice_lengths_A": [10.784, 10.784, 10.784], "face": "(110)", "cells_in_the_ending": 1, "outer_planes_before_relaxing": "O₂, LaZr at 0.3 Å, O₂ at 0.7 Å, La₂Zr₂O₆ at 2.2 Å (the cut goes through a plane of O₄, and leaves it partly filled, with O₂)", "on_the_relaxed_bare_face": "each element's outermost atom lies at a depth of 0.0 Å for O, 0.2 Å for La and 0.3 Å for Zr", "note": "The lattice lengths are the unstrained crystal's, and the bare levels the strained film's.", "hse06_gap_eV": 5.55, "r2scan_rvv10_gap_without_spin_orbit_coupling_eV": 4.49, "spin_orbit_coupling_included": true, "bare_ionisation_energy_eV": 6.64, "bare_electron_affinity_eV": 1.09}, "fit": "2 cells of La₂Zr₂O₇(110) on 6 of CdP₂(100), with [001] along [010], in 167.6 Å² and 364 atoms; the film is strained by +1.7% and +0.2% in the plane and −0.5% along its normal", "values": {"valence_offset_eV": -2.46, "conduction_offset_eV": 0.97, "work_of_separation_J_per_m2": 0.57, "shortest_distance_across_A": 2.21, "interface_dipole_eV": -0.89, "alignment": "straddling (type I), with the lower conduction edge in CdP₂ and the higher valence edge in CdP₂"}, "standard_errors": {}, "definitions": {"valence_offset_eV": "The film's valence edge less the substrate's.", "conduction_offset_eV": "The film's conduction edge less the substrate's.", "work_of_separation_J_per_m2": "The energy to part the interface into two relaxed slabs, with the film still strained.", "shortest_distance_across_A": "The shortest distance between an atom of the substrate and one of the film.", "interface_dipole_eV": "How far joining raises the film's levels against the substrate's, from where a common vacuum level puts them."}, "search": ["the learned potential PET-MAD, with D3's dispersion, relaxed 32 placings, and has a work of separation of 0.57 J/m² for this one", "CdP₂ ends, before relaxing and in one cell of its face, in Cd, P at 0.3 Å, P₂ at 1.5 Å, P at 2.7 Å", "La₂Zr₂O₇ ends, before relaxing and in one cell of its face, in O₂, LaZr at 0.3 Å, O₂ at 0.7 Å, La₂Zr₂O₆ at 2.2 Å (the cut goes through a plane of O₄, and leaves it partly filled, with O₂)"], "other_endings": [], "bonding": "shortest distance across 2.21 Å (O–Cd, the film's atom first); contacts within 1.17 times their covalent radii and 0.7 Å of both atoms' shortest: O–Cd 1.8 per nm² at 2.21–2.27 Å, La–P 1.2 per nm² at 2.90–3.18 Å, Zr–P 0.6 per nm² at 2.91 Å", "structure": {"cell_A": [[0.0, 10.805, 0.0], [-15.51, 0.0, 0.0], [0.0, 0.0, 53.76]], "symbols": "Cd P P P P Cd Cd P P P P Cd Cd P P P P Cd Cd P P P P Cd Cd P P P P Cd Cd P P P P Cd Cd P P P P Cd Cd P P P P Cd Cd P P P P Cd Cd P P P P Cd Cd P P P P Cd Cd P P P P Cd Cd P P P P Cd Cd P P P P Cd Cd P P P P Cd Cd P P P P Cd Cd P P P P Cd Cd P P P P Cd Cd P P P P Cd Cd P P P P Cd Cd P P P P Cd Cd P P P P Cd Cd P P P P Cd Cd P P P P Cd O O La Zr O O La La Zr Zr O O O O O O O O O O La La Zr Zr O O O O La La Zr Zr O O O O O O O O O O La La Zr Zr O O O O La La Zr Zr O O O O O O O O O O La La Zr Zr O O O O La La Zr Zr O O O O O O O O O O La La Zr Zr O O O O La La Zr Zr O O O O O O O O La Zr O O O O La Zr O O La La Zr Zr O O O O O O O O O O La La Zr Zr O O O O La La Zr Zr O O O O O O O O O O La La Zr Zr O O O O La La Zr Zr O O O O O O O O O O La La Zr Zr O O O O La La Zr Zr O O O O O O O O O O La La Zr Zr O O O O La La Zr Zr O O O O O O O O La Zr O O", "substrate_atoms": 144, "positions_from_the_learned_potential_A": [[-7.55, 0.64, 7.71], [-5.82, 2.5, 7.42], [-6.93, 3.84, 8.71], [-9.63, 1.5, 8.86], [-8.55, 3.02, 9.97], [-10.33, 4.85, 10.31], [-7.75, 2.16, 12.2], [-5.96, 0.32, 12.54], [-6.98, 4.18, 13.66], [-9.57, 1.23, 13.79], [-8.55, 5.08, 14.91], [-10.34, 3.24, 15.25], [-7.75, 0.54, 17.16], [-5.96, 2.38, 17.5], [-6.98, 3.93, 18.62], [-9.57, 1.48, 18.75], [-8.55, 3.02, 19.87], [-10.34, 4.86, 20.21], [-7.7, 2.1, 22.05], [-5.94, 0.28, 22.45], [-7.06, 4.27, 23.4], [-9.5, 1.15, 23.64], [-8.5, 5.21, 24.78], [-10.19, 3.32, 24.58], [-7.55, 6.05, 7.71], [-5.82, 7.9, 7.42], [-6.93, 9.24, 8.71], [-9.63, 6.9, 8.86], [-8.55, 8.42, 9.97], [-10.33, 10.25, 10.31], [-7.75, 7.56, 12.2], [-5.96, 5.72, 12.54], [-6.98, 9.58, 13.66], [-9.57, 6.63, 13.79], [-8.55, 10.49, 14.91], [-10.34, 8.64, 15.25], [-7.75, 5.94, 17.16], [-5.96, 7.79, 17.5], [-6.98, 9.33, 18.62], [-9.57, 6.88, 18.75], [-8.55, 8.42, 19.87], [-10.34, 10.26, 20.21], [-7.8, 7.66, 22.14], [-6.0, 5.84, 22.37], [-7.04, 9.63, 23.61], [-9.63, 6.68, 23.66], [-8.36, 10.72, 25.0], [-10.05, 8.82, 25.1], [-2.38, 0.64, 7.71], [-0.65, 2.5, 7.42], [-1.76, 3.84, 8.71], [-4.46, 1.5, 8.86], [-3.38, 3.02, 9.97], [-5.16, 4.85, 10.31], [-2.58, 2.16, 12.2], [-0.79, 0.32, 12.54], [-1.81, 4.18, 13.66], [-4.4, 1.23, 13.79], [-3.38, 5.08, 14.91], [-5.17, 3.24, 15.25], [-2.58, 0.54, 17.16], [-0.79, 2.38, 17.5], [-1.81, 3.93, 18.62], [-4.4, 1.48, 18.75], [-3.38, 3.02, 19.87], [-5.17, 4.86, 20.21], [-2.56, 2.05, 22.07], [-0.8, 0.24, 22.49], [-1.78, 4.16, 23.4], [-4.32, 1.08, 23.71], [-3.28, 5.06, 24.7], [-5.1, 3.25, 24.6], [-2.38, 6.05, 7.71], [-0.65, 7.9, 7.42], [-1.76, 9.24, 8.71], [-4.46, 6.9, 8.86], [-3.38, 8.42, 9.97], [-5.16, 10.25, 10.31], [-2.58, 7.56, 12.2], [-0.79, 5.72, 12.54], [-1.81, 9.58, 13.66], [-4.4, 6.63, 13.79], [-3.38, 10.49, 14.91], [-5.17, 8.64, 15.25], [-2.58, 5.94, 17.16], [-0.79, 7.79, 17.5], [-1.81, 9.33, 18.62], [-4.4, 6.88, 18.75], [-3.38, 8.42, 19.87], [-5.17, 10.26, 20.21], [-2.58, 7.62, 22.14], [-0.76, 5.8, 22.43], [-1.84, 9.55, 23.64], [-4.39, 6.61, 23.7], [-3.28, 10.51, 25.03], [-5.21, 8.73, 25.12], [-12.72, 0.64, 7.71], [-10.99, 2.5, 7.42], [-12.1, 3.84, 8.71], [-14.8, 1.5, 8.86], [-13.72, 3.02, 9.97], [-15.5, 4.85, 10.31], [-12.92, 2.16, 12.2], [-11.13, 0.32, 12.54], [-12.15, 4.18, 13.66], [-14.74, 1.23, 13.79], [-13.72, 5.08, 14.91], [-15.51, 3.24, 15.25], [-12.92, 0.54, 17.16], [-11.13, 2.38, 17.5], [-12.15, 3.93, 18.62], [-14.74, 1.48, 18.75], [-13.72, 3.02, 19.87], [-15.51, 4.86, 20.21], [-12.89, 2.02, 22.04], [-11.14, 0.2, 22.5], [-12.2, 4.22, 23.31], [-14.66, 1.12, 23.7], [-13.56, 5.11, 24.78], [-15.32, 3.28, 24.74], [-12.72, 6.05, 7.71], [-10.99, 7.9, 7.42], [-12.1, 9.24, 8.71], [-14.8, 6.9, 8.86], [-13.72, 8.42, 9.97], [-15.5, 10.25, 10.31], [-12.92, 7.56, 12.2], [-11.13, 5.72, 12.54], [-12.15, 9.58, 13.66], [-14.74, 6.63, 13.79], [-13.72, 10.49, 14.91], [-15.51, 8.64, 15.25], [-12.92, 5.94, 17.16], [-11.13, 7.79, 17.5], [-12.15, 9.33, 18.62], [-14.74, 6.88, 18.75], [-13.72, 8.42, 19.87], [-15.51, 10.26, 20.21], [-13.02, 7.71, 22.23], [-11.19, 5.86, 22.33], [-12.15, 9.57, 23.8], [-14.77, 6.64, 23.83], [-13.61, 10.66, 25.08], [-15.45, 8.89, 25.23], [-13.85, 7.74, 46.34], [-9.5, 7.74, 46.33], [-11.66, 6.27, 46.11], [-7.79, 6.62, 46.03], [-9.32, 5.08, 45.81], [-14.02, 5.08, 45.81], [-9.75, 9.14, 44.35], [-13.59, 9.14, 44.35], [-9.64, 3.93, 44.17], [-13.7, 3.93, 44.17], [-11.67, 7.59, 44.33], [-7.79, 10.32, 44.19], [-7.79, 3.05, 44.18], [-11.67, 4.55, 44.39], [-7.79, 7.29, 44.2], [-11.67, 10.64, 44.28], [-9.41, 5.15, 42.64], [-10.11, 2.38, 42.87], [-13.22, 2.38, 42.87], [-13.92, 5.15, 42.64], [-7.79, 1.04, 42.54], [-11.67, 6.55, 42.31], [-7.79, 6.54, 42.28], [-11.67, 0.96, 42.53], [-13.93, 7.78, 42.04], [-13.26, 10.51, 42.02], [-10.08, 10.51, 42.01], [-9.41, 7.78, 42.05], [-13.61, 3.75, 40.49], [-9.73, 3.75, 40.49], [-13.61, 9.15, 40.49], [-9.73, 9.15, 40.49], [-7.79, 2.41, 40.49], [-11.67, 5.09, 40.49], [-11.67, 8.27, 40.49], [-7.79, 10.04, 40.49], [-11.67, 1.94, 40.49], [-7.79, 5.56, 40.49], [-13.26, 10.5, 38.92], [-13.95, 7.8, 38.92], [-9.38, 7.8, 38.92], [-10.08, 10.5, 38.92], [-11.67, 6.45, 38.59], [-7.79, 1.05, 38.59], [-11.67, 1.05, 38.59], [-7.79, 6.45, 38.59], [-10.07, 2.39, 38.26], [-9.39, 5.1, 38.27], [-13.95, 5.1, 38.26], [-13.26, 2.4, 38.27], [-9.73, 9.15, 36.7], [-13.61, 9.15, 36.7], [-9.73, 3.75, 36.7], [-13.61, 3.75, 36.7], [-11.67, 7.81, 36.7], [-7.79, 10.49, 36.7], [-7.79, 2.87, 36.7], [-11.67, 4.63, 36.7], [-7.79, 7.34, 36.7], [-11.67, 0.16, 36.7], [-9.38, 5.1, 35.13], [-10.07, 2.4, 35.13], [-13.26, 2.4, 35.12], [-13.96, 5.1, 35.13], [-7.79, 1.05, 34.8], [-11.67, 6.45, 34.8], [-7.79, 6.45, 34.8], [-11.67, 1.05, 34.8], [-13.95, 7.8, 34.47], [-13.26, 10.51, 34.48], [-10.07, 10.51, 34.47], [-9.38, 7.8, 34.47], [-13.61, 3.75, 32.9], [-9.73, 3.75, 32.9], [-13.61, 9.15, 32.9], [-9.73, 9.15, 32.9], [-7.79, 2.41, 32.9], [-11.67, 5.09, 32.9], [-11.67, 8.27, 32.9], [-7.79, 10.04, 32.9], [-11.67, 1.94, 32.9], [-7.79, 5.56, 32.9], [-13.24, 10.48, 31.36], [-13.93, 7.77, 31.36], [-9.39, 7.79, 31.34], [-10.07, 10.5, 31.37], [-11.69, 6.6, 31.11], [-7.81, 1.03, 30.89], [-11.67, 0.96, 30.9], [-7.79, 6.53, 31.07], [-10.09, 2.37, 30.6], [-9.45, 5.14, 30.75], [-13.9, 5.12, 30.76], [-13.28, 2.33, 30.61], [-9.75, 9.17, 29.08], [-13.54, 9.2, 28.98], [-9.67, 3.89, 29.25], [-13.71, 3.85, 29.27], [-11.67, 7.59, 29.07], [-7.77, 10.31, 29.22], [-7.82, 2.99, 29.15], [-11.69, 4.28, 28.87], [-7.77, 7.29, 29.15], [-11.64, 10.67, 29.12], [-9.35, 5.2, 27.75], [-14.02, 5.13, 27.76], [-11.82, 6.2, 27.24], [-15.49, 6.59, 27.36], [-13.73, 7.72, 27.07], [-9.49, 7.84, 27.0], [-6.09, 7.74, 46.34], [-1.74, 7.74, 46.33], [-3.9, 6.27, 46.11], [-0.03, 6.62, 46.03], [-1.57, 5.08, 45.81], [-6.26, 5.08, 45.81], [-1.99, 9.14, 44.35], [-5.83, 9.14, 44.35], [-1.88, 3.93, 44.17], [-5.94, 3.93, 44.17], [-3.91, 7.59, 44.33], [-0.03, 10.32, 44.19], [-0.03, 3.05, 44.18], [-3.91, 4.55, 44.39], [-0.03, 7.29, 44.2], [-3.91, 10.64, 44.28], [-1.66, 5.15, 42.64], [-2.36, 2.38, 42.87], [-5.47, 2.38, 42.87], [-6.17, 5.15, 42.64], [-0.04, 1.04, 42.54], [-3.92, 6.55, 42.31], [-0.03, 6.54, 42.28], [-3.91, 0.96, 42.53], [-6.17, 7.78, 42.04], [-5.51, 10.51, 42.02], [-2.32, 10.51, 42.01], [-1.66, 7.78, 42.05], [-5.85, 3.75, 40.49], [-1.97, 3.75, 40.49], [-5.85, 9.15, 40.49], [-1.97, 9.15, 40.49], [-0.04, 2.41, 40.49], [-3.91, 5.09, 40.49], [-3.91, 8.27, 40.49], [-0.04, 10.04, 40.49], [-3.91, 1.94, 40.49], [-0.04, 5.56, 40.49], [-5.5, 10.5, 38.92], [-6.2, 7.8, 38.92], [-1.63, 7.8, 38.92], [-2.32, 10.5, 38.92], [-3.91, 6.45, 38.59], [-0.04, 1.05, 38.59], [-3.91, 1.05, 38.59], [-0.04, 6.45, 38.59], [-2.32, 2.39, 38.26], [-1.63, 5.1, 38.27], [-6.2, 5.1, 38.26], [-5.51, 2.4, 38.27], [-1.97, 9.15, 36.7], [-5.85, 9.15, 36.7], [-1.97, 3.75, 36.7], [-5.85, 3.75, 36.7], [-3.91, 7.81, 36.7], [-0.04, 10.49, 36.7], [-0.04, 2.87, 36.7], [-3.91, 4.63, 36.7], [-0.03, 7.34, 36.7], [-3.91, 0.16, 36.7], [-1.63, 5.1, 35.13], [-2.32, 2.4, 35.13], [-5.51, 2.4, 35.12], [-6.2, 5.1, 35.13], [-0.04, 1.05, 34.8], [-3.91, 6.45, 34.8], [-0.04, 6.45, 34.8], [-3.91, 1.05, 34.8], [-6.2, 7.8, 34.47], [-5.51, 10.51, 34.48], [-2.32, 10.51, 34.47], [-1.63, 7.8, 34.47], [-5.85, 3.75, 32.9], [-1.97, 3.75, 32.9], [-5.85, 9.15, 32.9], [-1.97, 9.15, 32.9], [-0.04, 2.41, 32.9], [-3.91, 5.09, 32.9], [-3.91, 8.27, 32.9], [-0.04, 10.04, 32.9], [-3.91, 1.94, 32.9], [-0.04, 5.56, 32.9], [-5.49, 10.49, 31.37], [-6.17, 7.78, 31.34], [-1.64, 7.77, 31.37], [-2.32, 10.52, 31.37], [-3.86, 6.61, 31.11], [-0.06, 1.01, 30.89], [-3.9, 0.97, 30.89], [-0.03, 6.54, 31.09], [-2.35, 2.38, 30.56], [-1.7, 5.15, 30.72], [-6.16, 5.13, 30.71], [-5.52, 2.35, 30.58], [-1.98, 9.21, 28.92], [-5.8, 9.16, 29.12], [-1.9, 3.91, 29.2], [-5.98, 3.84, 29.24], [-3.86, 7.59, 29.03], [-0.02, 10.35, 29.18], [-0.06, 3.01, 29.14], [-3.95, 4.27, 28.83], [-0.03, 7.31, 29.18], [-3.93, 10.67, 29.12], [-1.57, 5.25, 27.69], [-6.29, 5.11, 27.63], [-4.13, 6.11, 27.26], [-7.85, 6.57, 27.29], [-6.08, 7.77, 26.95], [-1.26, 8.11, 26.89]], "relaxed_positions_A": [[-7.55, 0.64, 7.71], [-5.82, 2.5, 7.42], [-6.93, 3.84, 8.71], [-9.63, 1.5, 8.86], [-8.55, 3.02, 9.97], [-10.33, 4.85, 10.31], [-7.75, 2.16, 12.2], [-5.96, 0.32, 12.54], [-6.98, 4.18, 13.66], [-9.57, 1.23, 13.79], [-8.55, 5.08, 14.91], [-10.34, 3.24, 15.25], [-7.75, 0.54, 17.16], [-5.96, 2.38, 17.5], [-6.98, 3.93, 18.62], [-9.57, 1.48, 18.75], [-8.55, 3.02, 19.87], [-10.34, 4.86, 20.21], [-7.71, 2.1, 22.07], [-5.93, 0.29, 22.46], [-7.06, 4.27, 23.44], [-9.51, 1.16, 23.66], [-8.49, 5.24, 24.81], [-10.17, 3.34, 24.63], [-7.55, 6.05, 7.71], [-5.82, 7.9, 7.42], [-6.93, 9.24, 8.71], [-9.63, 6.9, 8.86], [-8.55, 8.42, 9.97], [-10.33, 10.25, 10.31], [-7.75, 7.56, 12.2], [-5.96, 5.72, 12.54], [-6.98, 9.58, 13.66], [-9.57, 6.63, 13.79], [-8.55, 10.49, 14.91], [-10.34, 8.64, 15.25], [-7.75, 5.94, 17.16], [-5.96, 7.79, 17.5], [-6.98, 9.33, 18.62], [-9.57, 6.88, 18.75], [-8.55, 8.42, 19.87], [-10.34, 10.26, 20.21], [-7.78, 7.65, 22.14], [-5.99, 5.82, 22.38], [-7.04, 9.63, 23.61], [-9.62, 6.69, 23.66], [-8.35, 10.73, 25.01], [-10.06, 8.82, 25.12], [-2.38, 0.64, 7.71], [-0.65, 2.5, 7.42], [-1.76, 3.84, 8.71], [-4.46, 1.5, 8.86], [-3.38, 3.02, 9.97], [-5.16, 4.85, 10.31], [-2.58, 2.16, 12.2], [-0.79, 0.32, 12.54], [-1.81, 4.18, 13.66], [-4.4, 1.23, 13.79], [-3.38, 5.08, 14.91], [-5.17, 3.24, 15.25], [-2.58, 0.54, 17.16], [-0.79, 2.38, 17.5], [-1.81, 3.93, 18.62], [-4.4, 1.48, 18.75], [-3.38, 3.02, 19.87], [-5.17, 4.86, 20.21], [-2.56, 2.05, 22.08], [-0.8, 0.23, 22.5], [-1.8, 4.17, 23.41], [-4.32, 1.1, 23.74], [-3.26, 5.1, 24.72], [-5.08, 3.29, 24.67], [-2.38, 6.05, 7.71], [-0.65, 7.9, 7.42], [-1.76, 9.24, 8.71], [-4.46, 6.9, 8.86], [-3.38, 8.42, 9.97], [-5.16, 10.25, 10.31], [-2.58, 7.56, 12.2], [-0.79, 5.72, 12.54], [-1.81, 9.58, 13.66], [-4.4, 6.63, 13.79], [-3.38, 10.49, 14.91], [-5.17, 8.64, 15.25], [-2.58, 5.94, 17.16], [-0.79, 7.79, 17.5], [-1.81, 9.33, 18.62], [-4.4, 6.88, 18.75], [-3.38, 8.42, 19.87], [-5.17, 10.26, 20.21], [-2.58, 7.61, 22.14], [-0.75, 5.79, 22.44], [-1.84, 9.54, 23.67], [-4.4, 6.62, 23.69], [-3.28, 10.52, 25.05], [-5.21, 8.73, 25.12], [-12.72, 0.64, 7.71], [-10.99, 2.5, 7.42], [-12.1, 3.84, 8.71], [-14.8, 1.5, 8.86], [-13.72, 3.02, 9.97], [-15.5, 4.85, 10.31], [-12.92, 2.16, 12.2], [-11.13, 0.32, 12.54], [-12.15, 4.18, 13.66], [-14.74, 1.23, 13.79], [-13.72, 5.08, 14.91], [-15.51, 3.24, 15.25], [-12.92, 0.54, 17.16], [-11.13, 2.38, 17.5], [-12.15, 3.93, 18.62], [-14.74, 1.48, 18.75], [-13.72, 3.02, 19.87], [-15.51, 4.86, 20.21], [-12.9, 2.03, 22.06], [-11.14, 0.2, 22.52], [-12.2, 4.22, 23.36], [-14.68, 1.14, 23.71], [-13.56, 5.15, 24.81], [-15.31, 3.31, 24.76], [-12.72, 6.05, 7.71], [-10.99, 7.9, 7.42], [-12.1, 9.24, 8.71], [-14.8, 6.9, 8.86], [-13.72, 8.42, 9.97], [-15.5, 10.25, 10.31], [-12.92, 7.56, 12.2], [-11.13, 5.72, 12.54], [-12.15, 9.58, 13.66], [-14.74, 6.63, 13.79], [-13.72, 10.49, 14.91], [-15.51, 8.64, 15.25], [-12.92, 5.94, 17.16], [-11.13, 7.79, 17.5], [-12.15, 9.33, 18.62], [-14.74, 6.88, 18.75], [-13.72, 8.42, 19.87], [-15.51, 10.26, 20.21], [-13.01, 7.7, 22.23], [-11.18, 5.84, 22.35], [-12.16, 9.58, 23.82], [-14.77, 6.66, 23.83], [-13.6, 10.69, 25.1], [-15.43, 8.9, 25.28], [-13.85, 7.73, 46.35], [-9.5, 7.73, 46.35], [-11.66, 6.26, 46.12], [-7.79, 6.61, 46.04], [-9.33, 5.07, 45.83], [-14.02, 5.07, 45.82], [-9.75, 9.14, 44.36], [-13.59, 9.13, 44.36], [-9.64, 3.92, 44.18], [-13.7, 3.92, 44.19], [-11.67, 7.58, 44.34], [-7.79, 10.32, 44.2], [-7.79, 3.04, 44.2], [-11.67, 4.54, 44.4], [-7.79, 7.29, 44.21], [-11.67, 10.63, 44.29], [-9.42, 5.14, 42.66], [-10.12, 2.37, 42.89], [-13.23, 2.37, 42.88], [-13.93, 5.14, 42.66], [-7.79, 1.04, 42.55], [-11.67, 6.54, 42.32], [-7.79, 6.54, 42.3], [-11.67, 0.95, 42.54], [-13.93, 7.78, 42.06], [-13.27, 10.51, 42.03], [-10.08, 10.51, 42.03], [-9.41, 7.78, 42.06], [-13.61, 3.74, 40.5], [-9.73, 3.74, 40.5], [-13.61, 9.15, 40.5], [-9.73, 9.14, 40.5], [-7.79, 2.41, 40.5], [-11.67, 5.08, 40.5], [-11.67, 8.26, 40.5], [-7.79, 10.03, 40.5], [-11.67, 1.93, 40.5], [-7.79, 5.55, 40.5], [-13.26, 10.5, 38.93], [-13.96, 7.79, 38.94], [-9.39, 7.79, 38.93], [-10.08, 10.5, 38.93], [-11.67, 6.44, 38.61], [-7.79, 1.04, 38.61], [-11.67, 1.04, 38.61], [-7.79, 6.44, 38.61], [-10.08, 2.39, 38.28], [-9.39, 5.1, 38.28], [-13.96, 5.1, 38.28], [-13.27, 2.39, 38.28], [-9.73, 9.15, 36.71], [-13.61, 9.14, 36.71], [-9.73, 3.74, 36.71], [-13.61, 3.74, 36.71], [-11.67, 7.81, 36.71], [-7.79, 10.48, 36.71], [-7.79, 2.86, 36.71], [-11.67, 4.63, 36.71], [-7.79, 7.34, 36.71], [-11.67, 0.15, 36.71], [-9.39, 5.09, 35.14], [-10.08, 2.39, 35.14], [-13.26, 2.39, 35.14], [-13.96, 5.1, 35.14], [-7.79, 1.04, 34.81], [-11.67, 6.44, 34.81], [-7.79, 6.44, 34.81], [-11.67, 1.04, 34.81], [-13.95, 7.79, 34.49], [-13.27, 10.5, 34.49], [-10.08, 10.5, 34.48], [-9.39, 7.79, 34.49], [-13.61, 3.74, 32.92], [-9.73, 3.74, 32.92], [-13.61, 9.15, 32.92], [-9.73, 9.14, 32.92], [-7.79, 2.41, 32.92], [-11.67, 5.08, 32.92], [-11.67, 8.26, 32.92], [-7.79, 10.03, 32.92], [-11.67, 1.93, 32.92], [-7.79, 5.55, 32.92], [-13.25, 10.48, 31.38], [-13.94, 7.77, 31.37], [-9.39, 7.79, 31.35], [-10.08, 10.5, 31.38], [-11.69, 6.57, 31.11], [-7.81, 1.03, 30.9], [-11.67, 0.97, 30.91], [-7.79, 6.52, 31.08], [-10.09, 2.37, 30.63], [-9.45, 5.14, 30.75], [-13.9, 5.12, 30.77], [-13.29, 2.33, 30.63], [-9.75, 9.15, 29.1], [-13.56, 9.19, 29.03], [-9.68, 3.88, 29.25], [-13.71, 3.84, 29.27], [-11.67, 7.6, 29.09], [-7.78, 10.32, 29.22], [-7.83, 2.98, 29.16], [-11.69, 4.29, 28.88], [-7.78, 7.3, 29.16], [-11.65, 10.69, 29.13], [-9.35, 5.19, 27.74], [-14.03, 5.13, 27.76], [-11.83, 6.21, 27.25], [-15.51, 6.6, 27.39], [-13.76, 7.74, 27.09], [-9.52, 7.83, 27.02], [-6.1, 7.73, 46.35], [-1.75, 7.73, 46.35], [-3.91, 6.26, 46.12], [-0.04, 6.61, 46.04], [-1.57, 5.07, 45.83], [-6.27, 5.07, 45.82], [-2.0, 9.14, 44.36], [-5.84, 9.13, 44.36], [-1.89, 3.92, 44.18], [-5.95, 3.92, 44.19], [-3.92, 7.58, 44.34], [-0.04, 10.32, 44.2], [-0.04, 3.04, 44.2], [-3.92, 4.54, 44.4], [-0.04, 7.29, 44.21], [-3.92, 10.63, 44.29], [-1.66, 5.14, 42.66], [-2.36, 2.37, 42.89], [-5.47, 2.37, 42.88], [-6.17, 5.14, 42.66], [-0.04, 1.04, 42.55], [-3.92, 6.54, 42.32], [-0.04, 6.54, 42.3], [-3.92, 0.95, 42.54], [-6.17, 7.78, 42.06], [-5.51, 10.51, 42.03], [-2.33, 10.51, 42.03], [-1.66, 7.78, 42.06], [-5.86, 3.74, 40.5], [-1.98, 3.74, 40.5], [-5.86, 9.15, 40.5], [-1.98, 9.14, 40.5], [-0.04, 2.41, 40.5], [-3.92, 5.08, 40.5], [-3.92, 8.26, 40.5], [-0.04, 10.03, 40.5], [-3.92, 1.93, 40.5], [-0.04, 5.55, 40.5], [-5.51, 10.5, 38.93], [-6.2, 7.79, 38.94], [-1.63, 7.79, 38.93], [-2.33, 10.5, 38.93], [-3.92, 6.44, 38.61], [-0.04, 1.04, 38.61], [-3.92, 1.04, 38.61], [-0.04, 6.44, 38.61], [-2.32, 2.39, 38.28], [-1.63, 5.1, 38.28], [-6.2, 5.1, 38.28], [-5.51, 2.39, 38.28], [-1.98, 9.15, 36.71], [-5.86, 9.14, 36.71], [-1.98, 3.74, 36.71], [-5.86, 3.74, 36.71], [-3.92, 7.81, 36.71], [-0.04, 10.48, 36.71], [-0.04, 2.86, 36.71], [-3.92, 4.63, 36.71], [-0.04, 7.34, 36.71], [-3.92, 0.15, 36.71], [-1.63, 5.09, 35.14], [-2.32, 2.39, 35.14], [-5.51, 2.39, 35.14], [-6.2, 5.1, 35.14], [-0.04, 1.04, 34.81], [-3.92, 6.44, 34.81], [-0.04, 6.44, 34.81], [-3.92, 1.04, 34.81], [-6.2, 7.79, 34.49], [-5.51, 10.5, 34.49], [-2.32, 10.5, 34.48], [-1.63, 7.79, 34.49], [-5.86, 3.74, 32.92], [-1.98, 3.74, 32.92], [-5.86, 9.15, 32.92], [-1.98, 9.14, 32.92], [-0.04, 2.41, 32.92], [-3.92, 5.08, 32.92], [-3.92, 8.26, 32.92], [-0.04, 10.03, 32.92], [-3.92, 1.93, 32.92], [-0.04, 5.55, 32.92], [-5.5, 10.48, 31.37], [-6.18, 7.78, 31.35], [-1.65, 7.77, 31.38], [-2.32, 10.5, 31.37], [-3.87, 6.59, 31.1], [-0.06, 1.02, 30.9], [-3.9, 0.97, 30.89], [-0.04, 6.53, 31.1], [-2.34, 2.38, 30.58], [-1.7, 5.14, 30.73], [-6.16, 5.13, 30.72], [-5.53, 2.35, 30.6], [-1.97, 9.2, 28.96], [-5.82, 9.17, 29.11], [-1.9, 3.9, 29.21], [-5.98, 3.83, 29.25], [-3.87, 7.61, 29.05], [-0.02, 10.36, 29.18], [-0.06, 2.99, 29.15], [-3.95, 4.29, 28.86], [-0.05, 7.32, 29.21], [-3.92, 10.68, 29.13], [-1.58, 5.24, 27.7], [-6.31, 5.11, 27.63], [-4.14, 6.13, 27.29], [-7.85, 6.58, 27.31], [-6.08, 7.77, 26.97], [-1.28, 8.11, 26.91]], "largest_force_eV_per_A": 0.042}, "notes_on_the_results": {"warnings": ["La₂Zr₂O₇'s bare levels, and so the dipole, are those of its partly filled plane, and may be far from a real surface's. So may the line-up, where the crystals hardly bond."]}, "run_times": ["structure search with the learned potential PET-MAD and D3 (364 atoms): 1,343 s on 16 vCPUs (AMD EPYC).", "r²SCAN+rVV10 potentials and edges of a bulk crystal in our DFT code, 2 runs (12 to 22 atoms): 7 to 9 s each on 16 vCPUs (AMD EPYC).", "HSE06 band edges of a bulk crystal in our DFT code (12 atoms): 13 s on 16 vCPUs (AMD EPYC).", "HSE06 band edges of a bulk crystal in our DFT code (22 atoms): 13 s on 60 vCPUs (AMD EPYC).", "r²SCAN+rVV10 relaxation of a slab in our DFT code (364 atoms): 724 s on 60 vCPUs (Intel Xeon).", "r²SCAN+rVV10 single point of a slab in our DFT code (364 atoms): 341 s on 60 vCPUs (Intel Xeon).", "r²SCAN+rVV10 relaxation of a slab in our DFT code, 2 runs (144 to 220 atoms): 194 to 277 s each on 16 vCPUs (Intel Xeon).", "r²SCAN+rVV10 single point of a slab in our DFT code, 2 runs (144 to 220 atoms): 63 to 150 s each on 16 vCPUs (Intel Xeon)."]}